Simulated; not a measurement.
{"formula": "YBi3V4O16", "space_group": "C222", "property": "Bader charges", "method": {"name": "r²SCAN, with Bader's analysis of the density", "program": "our DFT code", "known_error": "In our tests on over 100 crystals, our DFT code's and VASP's mean charges of an element differed by 0.01 e in the median, and by about 0.3 e at most, in perchlorates, where our DFT code's match a calculation with all the electrons."}, "notes": ["A Bader charge is not an oxidation state: in a salt it's usually smaller, and in an alloy it also counts how the atoms share the space.", "Our own script averages the atoms' charges, and gives any maximum of the density on a bond between two like atoms of a non-metal or metalloid to those atoms.", "The values leave out spin–orbit coupling.", "The remaining notes are on the crystal's structure and ground state.", "With spin–orbit coupling a gap in r²SCAN is usually too narrow, so it needn't be nearer the real one than the gap without."], "structure": {"cell": {"a": 6.401, "b": 10.256, "c": 10.285}, "sites": [["Y", "2a", 0, 0, 0], ["Bi", "2c", 0.5, 0, 0.5], ["Bi", "4k", 0.25, 0.25, 0.2472], ["V", "2b", 0, 0.5, 0], ["V", "2d", 0, 0, 0.5], ["V", "4k", 0.25, 0.25, 0.7556], ["O", "8l", 0.0811, 0.1574, 0.8463], ["O", "8l", 0.0814, 0.3408, 0.6635], ["O", "8l", 0.17, 0.0911, 0.4093], ["O", "8l", 0.174, 0.4106, 0.0893]], "relaxed_in": "r²SCAN", "starting_structure": "a guess, made by putting other elements into another crystal's structure, and relaxing or resizing it with learned potentials"}, "values": {"mean_charges_e": {"Y": 2.33, "Bi": 2.16, "V": 2.26, "O": -1.11}, "mean_basin_volumes_Å3": {"Y": 12.2, "Bi": 16.1, "V": 7.5, "O": 15.4}}, "ground_state": {"method": "r²SCAN", "program": "our DFT code", "energy_above_hull_meV_per_atom": 3, "magnetic_order": "none"}, "notes_on_the_results": {"notes": ["The remaining notes are on the crystal's structure and ground state.", "Without spin–orbit coupling, a wide gap in r²SCAN of an oxide of Bi is typically within about 10% of the measured edge of absorption."]}, "run_times": {"this_property": ["Our DFT code, r²SCAN single point with Bader charges (24 atoms, 108 k-points): 43 s on 4 vCPUs (AMD EPYC)."]}}